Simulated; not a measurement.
{"formula": "RhSi4", "space_group": "P3_121", "property": "Bader charges", "method": {"name": "r²SCAN, with Bader's analysis of the density", "program": "our DFT code", "known_error": "In our tests on over 100 crystals, our DFT code's and VASP's mean charges of an element differed by 0.01 e in the median, and by about 0.3 e at most, in perchlorates, where our DFT code's match a calculation with all the electrons."}, "notes": ["Sites are numbered by element in the order of the structure's list, and are given only where an element's atoms differ by 0.05 e or more.", "A Bader charge is not an oxidation state: in a salt it's usually smaller, and in an alloy it also counts how the atoms share the space.", "Our own script averages the atoms' charges, and gives any maximum of the density on a bond between two like atoms of a non-metal or metalloid to those atoms.", "Electrons between the atoms, as in an electride, count as an atom's unless the density has a maximum there."], "values": {"mean_charges_e": {"Rh": -1.32, "Si": 0.33}, "charges_of_unlike_sites_e": {"Si1": 0.28, "Si2": 0.36, "Si3": 0.34}, "mean_basin_volumes_Å3": {"Rh": 18.5, "Si": 14.4}}, "structure": {"cell": {"a": 5.931, "c": 7.496}, "sites": [["Rh", "3a", 0.3157, 0, "1/3"], ["Si", "3b", 0.0612, 0, "5/6"], ["Si", "3b", 0.6022, 0, "5/6"], ["Si", "6c", 0.2175, 0.4672, 0.9569]], "relaxed_in": "r²SCAN", "starting_structure": "a guess, made by putting other elements into another crystal's structure, and relaxing or resizing it with learned potentials"}, "ground_state": {"method": "r²SCAN", "program": "our DFT code", "energy_above_hull_meV_per_atom": 119, "magnetic_order": "none"}, "run_times": {"this_property": ["Our DFT code, r²SCAN single point with Bader charges (15 atoms, 525 k-points): 23 s on 16 vCPUs (AMD EPYC)."]}}